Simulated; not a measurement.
{"series": "added HCl, on bare MgO(100)", "what_changes": "the coverage", "about": "These values are gathered from the members' own records, and the series may have further members that aren't given here. A pair of members is compared in the methods that have both. The methods disagree on it if two put it in opposite orders, each by more than any stated margin, and it's otherwise too close to tell if one is within that margin. Signs are counted likewise. A percentage is null where the mean size is within the margin. Agreement between methods doesn't show that they're right.", "quantities": [{"quantity": "the mean energy of HCl(g) → HCl(surface, split or whole), in eV", "methods_and_checks": ["r²SCAN+rVV10, on the lowest structures that a search on learned potentials and DFT's relaxations found. A mean or a change counts from the starting surface. RPBE, rev-vdW-DF2 and HSE06 are single points on the r²SCAN+rVV10 structures and lattice, and of those only rev-vdW-DF2 has dispersion. The cell keeps the untreated lattice, so a modified layer can be strained. Energies have no zero-point, thermal or spin–orbit terms, and none is a barrier. These values haven't been checked against measurements."], "members": [{"member": "0.7 per nm², or 1/16 for each (1×1) cell of the unreconstructed face", "note": "The added atoms lie on the surface, and break none of its back bonds. Still whole: 0 of the 1 HCl.", "r²SCAN+rVV10": -1.36, "RPBE": -0.81, "rev-vdW-DF2": -1.15, "HSE06": -1.18}, {"member": "2.8 per nm², or 1/4 for each (1×1) cell of the unreconstructed face", "note": "Back bonds broken in the cell: 5. Added atoms that lie beneath a neighbour, other than H on N, O or a halogen: 0. Atoms other than H, N, O, S and halogens that lie over 1.2 Å from the starting places that they best match: 1 Mg (up to 5.0 Å; 1 lifted by over 1.5 Å, and at most 2.3). Still whole: 0 of the 4 HCl. New bonds among the surface's own atoms: 1 Mg–O.", "r²SCAN+rVV10": -1.44, "RPBE": -0.88, "rev-vdW-DF2": -1.23, "HSE06": -1.26}, {"member": "5.7 per nm², or 1/2 for each (1×1) cell of the unreconstructed face", "note": "Back bonds broken in the cell: 10. Added atoms that lie beneath a neighbour, other than H on N, O or a halogen: 0. Atoms other than H, N, O, S and halogens that lie over 1.2 Å from the starting places that they best match: 2 Mg (up to 5.2 Å; 2 lifted by over 1.5 Å, and at most 2.4). Still whole: 0 of the 8 HCl. New bonds among the surface's own atoms: 2 Mg–O.", "r²SCAN+rVV10": -1.39, "RPBE": -0.74, "rev-vdW-DF2": -1.17, "HSE06": -1.16}, {"member": "8.5 per nm², or 3/4 for each (1×1) cell of the unreconstructed face", "note": "Back bonds broken in the cell: 20. Added atoms that lie beneath a neighbour, other than H on N, O or a halogen: 8. Atoms other than H, N, O, S and halogens that lie over 1.2 Å from the starting places that they best match: 4 Mg (up to 6.3 Å; 4 lifted by over 1.5 Å, and at most 4.0). Still whole: 0 of the 12 HCl.", "r²SCAN+rVV10": -1.33, "RPBE": -0.88, "rev-vdW-DF2": -1.17, "HSE06": -1.16}, {"member": "11.4 per nm², or 1 for each (1×1) cell of the unreconstructed face", "note": "Back bonds broken in the cell: 28. Added atoms that lie beneath a neighbour, other than H on N, O or a halogen: 10. Atoms other than H, N, O, S and halogens that lie over 1.2 Å from the starting places that they best match: 6 Mg (up to 6.0 Å; 5 lifted by over 1.5 Å, and at most 4.2). Still whole: 0 of the 16 HCl.", "r²SCAN+rVV10": -1.25, "RPBE": -0.71, "rev-vdW-DF2": -1.08, "HSE06": -1.04}], "agreement": {"margin": 0.03, "all methods": {"on_each_member's_sign": {"agree": 5, "disagree": 0}, "on_each_pair's_order": {"agree": 5, "disagree": 1, "too_close_to_tell": 4}}, "RPBE against r²SCAN+rVV10": {"on_each_member's_sign": {"agree": 5, "disagree": 0}, "on_each_pair's_order": {"agree": 5, "disagree": 1, "too_close_to_tell": 4}, "mean_difference": 0.55, "mean_absolute_difference_as_percent_of_the_mean_size": 40.6, "mean_absolute_difference_in_changes_between_members_as_percent_of_their_mean_size": 95.5}, "rev-vdW-DF2 against r²SCAN+rVV10": {"on_each_member's_sign": {"agree": 5, "disagree": 0}, "on_each_pair's_order": {"agree": 7, "disagree": 0, "too_close_to_tell": 3}, "mean_difference": 0.194, "mean_absolute_difference_as_percent_of_the_mean_size": 14.3, "mean_absolute_difference_in_changes_between_members_as_percent_of_their_mean_size": 36.4}, "HSE06 against r²SCAN+rVV10": {"on_each_member's_sign": {"agree": 5, "disagree": 0}, "on_each_pair's_order": {"agree": 7, "disagree": 0, "too_close_to_tell": 3}, "mean_difference": 0.194, "mean_absolute_difference_as_percent_of_the_mean_size": 14.3, "mean_absolute_difference_in_changes_between_members_as_percent_of_their_mean_size": 34.1}}}, {"quantity": "the rise of the vacuum level over the slab's inside, in eV", "methods_and_checks": [{"for": ["0.7 per nm², or 1/16 for each (1×1) cell of the unreconstructed face"], "about": "r²SCAN+rVV10, on the lowest structures that a search on learned potentials and DFT's relaxations found. A mean or a change counts from the starting surface. RPBE, rev-vdW-DF2 and HSE06 are single points on the r²SCAN+rVV10 structures and lattice, and of those only rev-vdW-DF2 has dispersion. The cell keeps the untreated lattice, so a modified layer can be strained. Energies have no zero-point, thermal or spin–orbit terms, and none is a barrier. These values haven't been checked against measurements."}, {"for": ["2.8 per nm², or 1/4 for each (1×1) cell of the unreconstructed face", "5.7 per nm², or 1/2 for each (1×1) cell of the unreconstructed face", "8.5 per nm², or 3/4 for each (1×1) cell of the unreconstructed face", "11.4 per nm², or 1 for each (1×1) cell of the unreconstructed face"], "about": "r²SCAN+rVV10, on the lowest structures that a search on learned potentials and DFT's relaxations found. A mean or a change counts from the starting surface. RPBE, rev-vdW-DF2 and HSE06 are single points on the r²SCAN+rVV10 structures and lattice, and of those only rev-vdW-DF2 has dispersion. The cell keeps the untreated lattice, so a modified layer can be strained. Energies have no zero-point, thermal or spin–orbit terms, and none is a barrier. These values haven't been checked against measurements. A rebuilt layer's shift of levels depends on the structure that its search ended in, which all the methods share. In 76 such layers a second search moved it by a mean 22% (0.24 eV) in r²SCAN+rVV10, and by up to 2 eV, with a change of sign. It moved 78 plain overlayers' shifts by a mean 4%, and seven of those by 0.05 to 0.5 eV."}], "members": [{"member": "0.7 per nm², or 1/16 for each (1×1) cell of the unreconstructed face", "r²SCAN+rVV10": 0.88, "RPBE": 0.88, "rev-vdW-DF2": 0.85, "HSE06": 0.92}, {"member": "2.8 per nm², or 1/4 for each (1×1) cell of the unreconstructed face", "r²SCAN+rVV10": 1.62, "RPBE": 1.62, "rev-vdW-DF2": 1.54, "HSE06": 1.7}, {"member": "5.7 per nm², or 1/2 for each (1×1) cell of the unreconstructed face", "r²SCAN+rVV10": 2.55, "RPBE": 2.53, "rev-vdW-DF2": 2.41, "HSE06": 2.68}, {"member": "8.5 per nm², or 3/4 for each (1×1) cell of the unreconstructed face", "r²SCAN+rVV10": 1.86, "RPBE": 1.91, "rev-vdW-DF2": 1.75, "HSE06": 2.0}, {"member": "11.4 per nm², or 1 for each (1×1) cell of the unreconstructed face", "r²SCAN+rVV10": 2.97, "RPBE": 2.97, "rev-vdW-DF2": 2.79, "HSE06": 3.12}], "agreement": {"margin": 0.03, "all methods": {"on_each_member's_sign": {"agree": 5, "disagree": 0}, "on_each_pair's_order": {"agree": 10, "disagree": 0}}, "RPBE against r²SCAN+rVV10": {"on_each_member's_sign": {"agree": 5, "disagree": 0}, "on_each_pair's_order": {"agree": 10, "disagree": 0}, "mean_difference": 0.006, "mean_absolute_difference_as_percent_of_the_mean_size": 0.7, "mean_absolute_difference_in_changes_between_members_as_percent_of_their_mean_size": 2.7}, "rev-vdW-DF2 against r²SCAN+rVV10": {"on_each_member's_sign": {"agree": 5, "disagree": 0}, "on_each_pair's_order": {"agree": 10, "disagree": 0}, "mean_difference": -0.108, "mean_absolute_difference_as_percent_of_the_mean_size": 5.5, "mean_absolute_difference_in_changes_between_members_as_percent_of_their_mean_size": 7.0}, "HSE06 against r²SCAN+rVV10": {"on_each_member's_sign": {"agree": 5, "disagree": 0}, "on_each_pair's_order": {"agree": 10, "disagree": 0}, "mean_difference": 0.108, "mean_absolute_difference_as_percent_of_the_mean_size": 5.5, "mean_absolute_difference_in_changes_between_members_as_percent_of_their_mean_size": 5.5}}}, {"quantity": "the energy to take off MgCl₂(g), in eV", "methods_and_checks": ["r²SCAN+rVV10. Each value is one local removal from the lowest structure that a search found, with ligands from within 5 Å. What stays behind was only relaxed, so a value is an upper bound, and can jump by several eV between members with the atom that was within reach and how well its hole heals. All the methods share those structures, so their agreement doesn't make such a jump a trend in etching. None has been checked against a measurement. RPBE, rev-vdW-DF2 and HSE06 are single points on the r²SCAN+rVV10 structures and lattice, and of those only rev-vdW-DF2 has dispersion. The cell keeps the untreated lattice, so a modified layer can be strained. Energies have no zero-point, thermal or spin–orbit terms, and none is a barrier."], "members": [{"member": "2.8 per nm², or 1/4 for each (1×1) cell of the unreconstructed face", "note": "Bonds cut: 1 Mg–O and 3 Mg–Cl. It had 2 of its 2 ligands already.", "r²SCAN+rVV10": 2.81, "RPBE": 1.57, "rev-vdW-DF2": 2.44, "HSE06": 2.18}, {"member": "5.7 per nm², or 1/2 for each (1×1) cell of the unreconstructed face", "note": "Bonds cut: 1 Mg–O and 4 Mg–Cl. It had 2 of its 2 ligands already.", "r²SCAN+rVV10": 3.15, "RPBE": 1.54, "rev-vdW-DF2": 2.69, "HSE06": 2.36}, {"member": "8.5 per nm², or 3/4 for each (1×1) cell of the unreconstructed face", "note": "Bonds cut: 4 Mg–Cl. It had 2 of its 2 ligands already.", "r²SCAN+rVV10": 3.16, "RPBE": 2.68, "rev-vdW-DF2": 2.95, "HSE06": 2.83}, {"member": "11.4 per nm², or 1 for each (1×1) cell of the unreconstructed face", "note": "Bonds cut: 5 Mg–Cl. It had 2 of its 2 ligands already.", "r²SCAN+rVV10": 2.95, "RPBE": 1.88, "rev-vdW-DF2": 2.6, "HSE06": 2.39}], "agreement": {"margin": 0.03, "all methods": {"on_each_member's_sign": {"agree": 4, "disagree": 0}, "on_each_pair's_order": {"agree": 3, "disagree": 1, "too_close_to_tell": 2}}, "RPBE against r²SCAN+rVV10": {"on_each_member's_sign": {"agree": 4, "disagree": 0}, "on_each_pair's_order": {"agree": 3, "disagree": 1, "too_close_to_tell": 2}, "mean_difference": -1.1, "mean_absolute_difference_as_percent_of_the_mean_size": 36.5, "mean_absolute_difference_in_changes_between_members_as_percent_of_their_mean_size": 284.8}, "rev-vdW-DF2 against r²SCAN+rVV10": {"on_each_member's_sign": {"agree": 4, "disagree": 0}, "on_each_pair's_order": {"agree": 5, "disagree": 0, "too_close_to_tell": 1}, "mean_difference": -0.348, "mean_absolute_difference_as_percent_of_the_mean_size": 11.5, "mean_absolute_difference_in_changes_between_members_as_percent_of_their_mean_size": 61.6}, "HSE06 against r²SCAN+rVV10": {"on_each_member's_sign": {"agree": 4, "disagree": 0}, "on_each_pair's_order": {"agree": 4, "disagree": 0, "too_close_to_tell": 2}, "mean_difference": -0.578, "mean_absolute_difference_as_percent_of_the_mean_size": 19.1, "mean_absolute_difference_in_changes_between_members_as_percent_of_their_mean_size": 116.0}}}, {"quantity": "the energy to take off H₂O(g), in eV", "methods_and_checks": ["r²SCAN+rVV10. Each value is one local removal from the lowest structure that a search found, with ligands from within 5 Å. What stays behind was only relaxed, so a value is an upper bound, and can jump by several eV between members with the atom that was within reach and how well its hole heals. All the methods share those structures, so their agreement doesn't make such a jump a trend in etching. None has been checked against a measurement. RPBE, rev-vdW-DF2 and HSE06 are single points on the r²SCAN+rVV10 structures and lattice, and of those only rev-vdW-DF2 has dispersion. The cell keeps the untreated lattice, so a modified layer can be strained. Energies have no zero-point, thermal or spin–orbit terms, and none is a barrier."], "members": [{"member": "2.8 per nm², or 1/4 for each (1×1) cell of the unreconstructed face", "note": "Bonds cut: 4 Mg–O and 1 O–H. It had 1 of its 2 ligands, and took 1 from other atoms.", "r²SCAN+rVV10": 1.85, "RPBE": 1.16, "rev-vdW-DF2": 1.65, "HSE06": 1.58}, {"member": "5.7 per nm², or 1/2 for each (1×1) cell of the unreconstructed face", "note": "Bonds cut: 4 Mg–O and 1 O–H. It had 1 of its 2 ligands, and took 1 from other atoms.", "r²SCAN+rVV10": 2.42, "RPBE": 1.51, "rev-vdW-DF2": 2.12, "HSE06": 2.05}, {"member": "8.5 per nm², or 3/4 for each (1×1) cell of the unreconstructed face", "note": "Bonds cut: 4 Mg–O and 1 O–H. It had 1 of its 2 ligands, and took 1 from other atoms. With the rest in its lowest known form it would be 2.37 eV in r²SCAN+rVV10.", "r²SCAN+rVV10": 2.85, "RPBE": 2.06, "rev-vdW-DF2": 2.59, "HSE06": 2.53}, {"member": "11.4 per nm², or 1 for each (1×1) cell of the unreconstructed face", "note": "Bonds cut: 2 Mg–O and 1 O–H. It had 1 of its 2 ligands, and took 1 from other atoms.", "r²SCAN+rVV10": 1.29, "RPBE": 0.34, "rev-vdW-DF2": 1.08, "HSE06": 0.92}], "agreement": {"margin": 0.03, "all methods": {"on_each_member's_sign": {"agree": 4, "disagree": 0}, "on_each_pair's_order": {"agree": 6, "disagree": 0}}, "RPBE against r²SCAN+rVV10": {"on_each_member's_sign": {"agree": 4, "disagree": 0}, "on_each_pair's_order": {"agree": 6, "disagree": 0}, "mean_difference": -0.835, "mean_absolute_difference_as_percent_of_the_mean_size": 39.7, "mean_absolute_difference_in_changes_between_members_as_percent_of_their_mean_size": 17.1}, "rev-vdW-DF2 against r²SCAN+rVV10": {"on_each_member's_sign": {"agree": 4, "disagree": 0}, "on_each_pair's_order": {"agree": 6, "disagree": 0}, "mean_difference": -0.243, "mean_absolute_difference_as_percent_of_the_mean_size": 11.5, "mean_absolute_difference_in_changes_between_members_as_percent_of_their_mean_size": 6.7}, "HSE06 against r²SCAN+rVV10": {"on_each_member's_sign": {"agree": 4, "disagree": 0}, "on_each_pair's_order": {"agree": 6, "disagree": 0}, "mean_difference": -0.333, "mean_absolute_difference_as_percent_of_the_mean_size": 15.8, "mean_absolute_difference_in_changes_between_members_as_percent_of_their_mean_size": 6.7}}}]}